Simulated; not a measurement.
{"formula": "RaSn2O2(OH)2", "space_group": "P2_1/m", "property": "effective masses", "method": {"name": "r²SCAN+rVV10 without spin–orbit coupling or phonons, as the bare bands' conductivity masses, averaged over each edge's carriers at 300 K", "program": "The DFT code and BoltzTraP2 26.3.1", "known_error": "In our tests against HSE06 with spin–orbit coupling, r²SCAN's mean masses were 8% off for the electrons of 12 semiconductors and 13% off for the holes of nine, which were mostly too light."}, "notes": ["The layers lie in the ab plane.", "A carrier's mass is the harmonic mean over directions.", "The distance to the next band is the least at one k-point, among the states within 0.1 eV of the edge.", "Coordinates of k are in the reciprocal axes of the conventional cell.", "The remaining notes are on the crystal's structure and ground state.", "Nearly all the compounds of Ra from which the hull is built are copies of like elements' compounds, so a missing competing phase is likelier than usual.", "The gap in r²SCAN+rVV10 is typically 20 to 30% too narrow, by our tests."], "structure": {"cell": {"a": 7.313, "b": 5.781, "c": 7.625, "beta": 109.81}, "sites": [["Ra", "2e", 0.2027, 0.25, 0.4412], ["Sn", "2e", 0.0883, 0.25, 0.8952], ["Sn", "2e", 0.6527, 0.25, 0.1388], ["O", "2e", 0.5421, 0.25, 0.3555], ["O", "2e", 0.7953, 0.25, 0.7108], ["O", "4f", 0.1435, 0.5014, 0.7307], ["H", "2e", 0.6463, 0.25, 0.4776], ["H", "2e", 0.7086, 0.25, 0.7829]], "relaxed_in": "r²SCAN+rVV10", "starting_structure": "a guess, made by putting other elements into another crystal's structure, with its cell estimated from like compounds, by learned potentials and a fit to DFT's volumes"}, "values": {"electron_mass_mₑ": 0.83, "electron_masses_by_direction_mₑ": {"at 3° from the normal to the bc plane": 0.59, "at 3° from c": 1.0, "along b": 1.1}, "electron_mass_within_layers_mₑ": 0.78, "electron_density_of_states_mass_mₑ": 1.4, "effective_density_of_conduction_states_at_300_K_per_cm3": 4.1e+19, "conduction_bottom_at": "near k = (0, 0.37, 0.49)", "distance_to_the_next_conduction_band_eV": 0.0, "hole_mass_mₑ": 2.0, "hole_masses_by_direction_mₑ": {"along b": 1.4, "at 3° from the normal to the bc plane": 1.6, "at 3° from c": 5.9}, "hole_mass_within_layers_mₑ": 1.5, "hole_density_of_states_mass_mₑ": 2.5, "effective_density_of_valence_states_at_300_K_per_cm3": 1e+20, "valence_top_at": "Γ", "distance_to_the_next_valence_band_eV": 0.51}, "ground_state": {"method": "r²SCAN+rVV10", "program": "dft", "energy_above_hull_meV_per_atom": 13, "magnetic_order": "none"}, "notes_on_the_results": {"notes": ["The remaining notes are on the crystal's structure and ground state.", "The crystal's relaxation began in space group P2_1 with 18 atoms in the primitive cell, and ended within 0.03 Å of the higher symmetry of space group P2_1/m."]}, "run_times": {"this_property": ["r²SCAN+rVV10 single point with band energies, 6 runs (18 atoms, 36 k-points): from 9 s (bands at 56 k-points) to 98 s (bands at 174 k-points) on 16 vCPUs, summing to 4.2 min.", "r²SCAN+rVV10 single point with band energies (18 atoms, 36 k-points, bands at 1 k-point): 19 s on 4 vCPUs (AMD EPYC).", "BoltzTraP2, band interpolation and Boltzmann transport (18 atoms, 4 bands, 722 irreducible k-points): 22 s on 4 vCPUs (Intel Xeon).", "Together these used 70 vCPU-minutes."]}}